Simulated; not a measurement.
{"film": "amorphous In–Ga–Mg oxide (In:Ga:Mg = 1:1:1)", "defect": "one H in an oxygen vacancy", "series": "Single H atoms in oxygen vacancies in amorphous In–Ga–Mg oxide (In:Ga:Mg = 1:1:1), from site to site", "method": "Plane-wave PAW DFT in our DFT code, at the one k-point (¼, ¼, ¼) and at the film's own fixed lattice. r²SCAN found the structures, with the middle of a smooth cutoff at 330 eV in the searches and then at 540 eV. HSE06, DD-PBE0 and HISS are single points at those structures, at 510 eV. DD-PBE0 has 1/ε∞ = 0.3 of exact exchange, by the film's calculated ε∞, and HISS is a double range-separated hybrid. An even number of electrons was relaxed without spin, and then tested for a lower magnetic state in r²SCAN, but in the hybrids only at saddles with a narrow gap. \"HSE06, relaxed\" is no single point, but has each structure converged again in HSE06. At each charge DFT relaxed starting structures about the site, and for a full shell that stayed there a learned potential proposed more. The lowest form at the site was taken, which needn't be the lowest in the cell. Where hops were searched, it then settled, step by step, into any lower minimum that it reaches with its electrons kept, either over less than 0.2 eV or, if that minimum is no hop away, by a way no higher than its lowest hop. Values are for the settled form unless they say otherwise. Only forms with the H on metal were searched, and a hydroxyl beside trapped electrons may lie lower, as one did by 1.1 eV in r²SCAN in a cell of amorphous SnO₂. Further electrons count as the defect's if a metal within 4.2 Å of the H has a good share of them, so their trap may be a new bond beside it. Some starts at −1 moved metals, an O or the H by 1 to 3 Å to make room for one, and how fast such a form arises is unknown. The learned potential followed up only the first round of those starts, and only where that gave a new or lower form. A hop moves an O or H by over 1.5 Å to another site, or changes what an H is bonded to. It keeps any trapped electrons at every minimum and saddle on its way, and in r²SCAN has a barrier back of at least 0.15 eV. Its barrier is r²SCAN's highest saddle over the start, with no zero-point energy or correction for images. Where it has several, those within 0.1 eV of that one were tested too, and some lower ones, as where its prefactor is large. Its rate adds the waiting time over any of them that lengthens the wait by a quarter or more in some method. An untested one may still be the slowest. A rate is along that one way, and counts no time in any minimum but the start. A hop's end may fall further. A single hop may be undone, so these aren't the activation energies of diffusion. Climbing-image nudged elastic bands (NEBs) ran towards the likeliest neighbouring minima. A saddle was sought at each hump, and any that converged was relaxed down both sides, until saddles, or NEBs with no hump, joined the two ends, or a few rounds had run. The lowest hops found are given, with each sort of end in turn. Rates are from harmonic transition-state theory with quantum modes and no thermal expansion, times Skodje and Truhlar's tunnelling factor for a parabolic barrier. A prefactor is one saddle's rate divided by exp(−barrier/kT), so it includes the zero-point energy, which the barrier leaves out. Every method's rate has r²SCAN's prefactor, in which any other mode within 15 cm⁻¹ of zero counts as 15. The modes are the whole cell's, at the lower cutoff. Structures and charges are r²SCAN's. A metal counts as bonded to O and to H within 2.65 and 2.45 Å for In, 2.35 and 2.2 Å for Ga and 2.65 and 2.45 Å for Mg. A bond to O is broken or made if it passes that by 0.15 Å on both sides. Coordinates are in Å from the O, the vacant site, the H or the middle of two H.", "film's_making": "The film is modelled by 6 cubic and periodic cells of 154 atoms, with no surface and no hydrogen of their own. They're fully oxidised (In at +3, Ga at +3, Mg at +2), so no cation dopes them, and they have no carriers. A learned potential cooled each from a melt, at 30 K/ps from 1,900 to 700 K, at no pressure. Its cations began mixed at random, and cells so small can't show whether they would separate. r²SCAN relaxed the cells to zero pressure, though a cube keeps a shear stress, mostly of 1 to 2 GPa, and aged them: it put a vacancy (neutral, and +2) or a proton at each O, or a hydride beside each metal atom, relaxed, undid that and relaxed again, and kept forms that were over 0.04 eV lower with no O–O or metal–metal bond. A wider search can still find lower ones. A sputtered or ALD film isn't made so, and its structure may differ.", "known_errors": "A random sample of defects was repeated, across some tens of amorphous oxides of In or Sn with various other cations. At the same structures, 55 r²SCAN barriers differed in VASP by 0.04 eV (root mean square; 5% of their mean). Against the RPA at the same structures, 227 barriers differed by 14% of their mean in r²SCAN, 8% in HSE06, 7% in DD-PBE0 and 18% in HISS (root mean squares). On average r²SCAN's were 7% lower, and HISS's 7% higher. The following tests are of the same methods in amorphous In–Ga–Zn oxides, and not in this film. At 34 sites r²SCAN's search was repeated with twice the effort and another seed. Of their 50 lowest barriers, 37 stayed within 0.05 eV. The rest moved by a median of 24%, and three several-fold, mostly as the defect began in another form. At the full cutoff and with opposite finite differences, 12 hops' r²SCAN prefactors moved by 0.08 of a decade (root mean square; 20%), but the harmonic approximation itself wasn't tested. Converged again in cells eight times as large, in r²SCAN at the lower cutoff, 61 barriers moved by 0.10 eV (root mean square; 12% of their mean), and most where the defect rearranges the film widely. Nine more had saddles whose filled level lay over r²SCAN's conduction edge or within 0.3 eV of it, and at least four of those ionised. Even with their electrons kept at the defect, the nine fell by 25% on average (17% in HSE06 at those structures), and two by over 75%.", "lab_check": "Nothing that this method gives for defects in this film has been checked against measurements. Against six measured amorphous oxides with Sn or Mg, HSE06's gaps were on average 31% too narrow, and HISS's and DD-PBE0's 12 and 15% off (root mean squares). What follows is of the same method in oxides of In, Ga and Zn alone. We found no measured barrier or rate that is known to be this defect's, so these values are unchecked. Models of films' anneals and transistors' drift that were built on like calculations have missed their tests against measurements.", "cell": {"atoms": "In22 Ga22 Mg22 O88", "side_Å": 12.33, "film's_density_g/cm³": 5.2}, "site": "cell 2, site 125 (In3), an O that was chosen at random, apart from its cell's others", "charges": [{"charge": "+1", "start": {"vacant_O_site_in_the_perfect_film": {"its_metals_(and_how_many_O_each_has)": "In at 2.04 Å (5 O), In at 2.08 Å (5 O), In at 2.13 Å (6 O)", "Bader_charge_e": -1.28, "electron's_potential_energy_over_the_mean_at_O_eV": 0.02}, "hydrogen_is": "H on metal", "hydrogen": [{"nearest_O_Å": 2.817, "its_metals": "In at 1.85 Å (4 O), In at 2.01 Å (4 O)", "Bader_charge_e": -0.45}]}, "search": "36 relaxations at neighbouring places, 25 NEBs and 26 saddles", "hops": [{"hop": "from H on metal to a hydroxyl", "saddles_on_the_way": 1, "H_moves_Å": [1.87], "film's_change": {"furthest_move": "Mg by 0.75 Å", "move_over_0.5_Å": "1 Mg and 1 O", "bonds_broken": "1 Mg–O", "bonds_made": "1 Mg–O"}, "saddle": {"its_unstable_mode_moves_most": "H", "hydrogen": [{"nearest_O_Å": 1.48, "its_metals": "In at 2.14 Å (4 O), In at 2.15 Å (4 O), In at 2.39 Å (5 O)", "Bader_charge_e": -0.08}], "atoms_within_3.5_Å_of_the_moving_H_xyz": "H 0.00 0.00 0.00; O -1.13 -0.57 0.77; In 1.48 0.75 1.35; In 1.09 0.57 -1.76; In -2.08 1.17 0.02; O 1.29 -1.82 -1.60; O 1.78 -1.33 1.64; Ga -0.82 -2.27 1.61; Ga 1.96 -2.31 0.07; O 0.19 0.82 3.07; Ga -0.38 -2.86 -1.44; O -1.73 -1.77 -2.08; O 0.15 -3.22 0.38; O -1.25 3.06 -0.13; Mg -1.63 -0.07 3.01; O -2.75 0.84 -1.98", "imaginary_wavenumber_cm⁻¹": 1246}, "end": {"hydrogen_is": "a hydroxyl", "hydrogen": [{"nearest_O_Å": 0.973, "next_O_Å": 2.6, "between_those_O_Å": 2.9, "nearest_O's_metals": "Ga at 2.00 Å (4 O), In at 2.30 Å (5 O), Mg at 2.34 Å (6 O)", "Bader_charge_e": 0.54}], "trapped_electrons": {"of_the_highest_filled_level": "In with 4 O has 18% (and gains 0.69 e), In with 4 O has 12% (and gains 0.43 e)", "closest_of_those_metals": "In–In at 2.92 Å, against 3.47 in the perfect film"}}, "end_over_the_start_eV": {"r²SCAN": -0.15, "HSE06": -0.27, "DD-PBE0": -0.25, "HISS": -0.15, "HSE06, relaxed": -0.28}, "barrier_eV": {"r²SCAN": 0.95, "HSE06": 0.93, "DD-PBE0": 0.99, "HISS": 1.13, "HSE06, relaxed": 0.93}, "barrier's_range_across_methods": {"eV": 0.2, "percent_of_their_mean": 20}, "zero-point_change_eV": -0.06, "rates": {"100 °C": {"prefactor_THz": 250.0, "log10_of_the_rate_per_second": {"r²SCAN": 1.6, "HSE06": 1.8, "DD-PBE0": 1.0, "HISS": -0.8, "HSE06, relaxed": 1.8}, "range_in_decades": 2.6, "H's_rate_over_D's": 3.5}, "250 °C": {"prefactor_THz": 95.0, "log10_of_the_rate_per_second": {"r²SCAN": 4.9, "HSE06": 5.0, "DD-PBE0": 4.5, "HISS": 3.1, "HSE06, relaxed": 5.0}, "range_in_decades": 1.9, "H's_rate_over_D's": 2.1}, "400 °C": {"prefactor_THz": 67.0, "log10_of_the_rate_per_second": {"r²SCAN": 6.7, "HSE06": 6.8, "DD-PBE0": 6.4, "HISS": 5.4, "HSE06, relaxed": 6.9}, "range_in_decades": 1.5, "H's_rate_over_D's": 1.8}}}, {"hop": "from H on metal to a hydroxyl", "saddles_on_the_way": 1, "H_moves_Å": [2.25], "film's_change": {"furthest_move": "In by 0.76 Å", "move_over_0.5_Å": "1 In", "bonds_broken": "1 In–O", "bonds_made": "1 In–O"}, "saddle": {"its_unstable_mode_moves_most": "H", "hydrogen": [{"nearest_O_Å": 1.527, "its_metals": "In at 2.03 Å (4 O), In at 2.27 Å (4 O), In at 2.37 Å (5 O)", "Bader_charge_e": -0.1}], "atoms_within_3.5_Å_of_the_moving_H_xyz": "H 0.00 0.00 0.00; O -1.03 1.11 0.20; In 1.00 -0.97 -1.47; In 1.30 -0.80 1.68; In -2.24 -0.64 0.45; O 0.75 1.29 -2.15; O 1.65 1.23 1.62; In -0.09 2.53 1.56; In -0.77 2.54 -1.59; O -2.83 -0.76 -1.59; O -0.20 -1.13 -3.18; O -0.13 -0.85 3.30", "imaginary_wavenumber_cm⁻¹": 1181}, "end": {"hydrogen_is": "a hydroxyl", "hydrogen": [{"nearest_O_Å": 0.987, "next_O_Å": 1.92, "between_those_O_Å": 2.86, "nearest_O's_metals": "In at 2.16 Å (5 O), In at 2.18 Å (6 O)", "Bader_charge_e": 0.59}], "trapped_electrons": {"of_the_highest_filled_level": "In with 4 O has 19% (and gains 0.69 e), In with 4 O has 14% (and gains 0.45 e)", "closest_of_those_metals": "In–In at 2.90 Å, against 3.47 in the perfect film"}}, "end_over_the_start_eV": {"r²SCAN": -0.51, "HSE06": -0.58, "DD-PBE0": -0.54, "HISS": -0.43, "HSE06, relaxed": -0.58}, "barrier_eV": {"r²SCAN": 0.98, "HSE06": 1.03, "DD-PBE0": 1.09, "HISS": 1.24, "HSE06, relaxed": 1.02}, "barrier's_range_across_methods": {"eV": 0.25, "percent_of_their_mean": 24}, "zero-point_change_eV": -0.07, "rates": {"100 °C": {"prefactor_THz": 180.0, "log10_of_the_rate_per_second": {"r²SCAN": 1.0, "HSE06": 0.4, "DD-PBE0": -0.5, "HISS": -2.4, "HSE06, relaxed": 0.4}, "range_in_decades": 3.4, "H's_rate_over_D's": 3.2}, "250 °C": {"prefactor_THz": 72.0, "log10_of_the_rate_per_second": {"r²SCAN": 4.4, "HSE06": 4.0, "DD-PBE0": 3.4, "HISS": 1.9, "HSE06, relaxed": 4.0}, "range_in_decades": 2.4, "H's_rate_over_D's": 2.0}, "400 °C": {"prefactor_THz": 51.0, "log10_of_the_rate_per_second": {"r²SCAN": 6.3, "HSE06": 6.0, "DD-PBE0": 5.6, "HISS": 4.5, "HSE06, relaxed": 6.0}, "range_in_decades": 1.9, "H's_rate_over_D's": 1.7}}}, {"hop": "H moves among the metals", "saddles_on_the_way": 3, "H_moves_Å": [4.11], "film's_change": {"furthest_move": "O by 1.32 Å", "move_over_0.5_Å": "3 O, 2 In and 1 Mg", "bonds_broken": "2 In–O and 1 Mg–O", "bonds_made": "1 In–O and 2 Mg–O"}, "saddle": {"its_unstable_mode_moves_most": "H", "hydrogen": [{"nearest_O_Å": 2.21, "its_metals": "In at 1.70 Å (3 O), Mg at 1.86 Å (4 O)", "Bader_charge_e": -0.43}], "atoms_within_3.5_Å_of_the_moving_H_xyz": "H 0.00 0.00 0.00; In 0.86 -0.25 -1.45; Mg -0.28 -1.44 1.13; O -1.79 -0.15 1.29; O 0.74 1.66 1.55; Mg -1.21 1.67 1.54; O 0.78 1.81 -1.89; O 0.67 -2.26 -1.66; In 1.57 2.68 -0.01; O -1.67 -2.68 0.23; O -0.10 -1.06 3.08; O 1.08 -2.95 1.06; Mg -3.11 -1.18 0.42; Mg 1.07 0.58 3.14; O -2.09 2.69 0.00; O 2.81 -0.07 -2.05", "imaginary_wavenumber_cm⁻¹": 306}, "end": {"hydrogen_is": "H on metal", "hydrogen": [{"nearest_O_Å": 2.5, "its_metals": "In at 1.75 Å (3 O), Mg at 1.90 Å (4 O)", "Bader_charge_e": -0.47}]}, "end_over_the_start_eV": {"r²SCAN": 1.91, "HSE06": 1.69, "DD-PBE0": 1.62, "HISS": 1.53, "HSE06, relaxed": 1.68}, "barrier_eV": {"r²SCAN": 2.1, "HSE06": 1.89, "DD-PBE0": 1.83, "HISS": 1.76, "HSE06, relaxed": 1.89}, "barrier's_range_across_methods": {"eV": 0.34, "percent_of_their_mean": 18}, "zero-point_change_eV": 0.11, "rates": {"100 °C": {"prefactor_THz": 0.54, "log10_of_the_rate_per_second": {"r²SCAN": -16.6, "HSE06": -13.8, "DD-PBE0": -13.0, "HISS": -12.0, "HSE06, relaxed": -13.8}, "range_in_decades": 4.6, "H's_rate_over_D's": 1.0}, "250 °C": {"prefactor_THz": 1.2, "log10_of_the_rate_per_second": {"r²SCAN": -8.1, "HSE06": -6.1, "DD-PBE0": -5.5, "HISS": -4.9, "HSE06, relaxed": -6.1}, "range_in_decades": 3.3, "H's_rate_over_D's": 1.1}, "400 °C": {"prefactor_THz": 1.7, "log10_of_the_rate_per_second": {"r²SCAN": -3.5, "HSE06": -1.9, "DD-PBE0": -1.5, "HISS": -0.9, "HSE06, relaxed": -1.9}, "range_in_decades": 2.6, "H's_rate_over_D's": 1.2}}}]}], "note_on_the_runs": "A run of rough relaxations has up to four, with the time of all and the steps of the longest.", "run_times": ["rough r²SCAN relaxations of a search, in our DFT code, 9 runs (154 atoms): 325 to 2,116 s each on 4 vCPUs (AMD EPYC, Intel Xeon).", "rough r²SCAN bands, with their saddles and descents, in our DFT code, 25 runs (154 atoms): 207 to 2,480 s each on 4 vCPUs (AMD EPYC, Intel Xeon).", "r²SCAN saddle search and single point, in our DFT code, 3 runs (154 atoms): 532 to 810 s each on 8 vCPUs (Intel Xeon).", "single points in HSE06, DD-PBE0, HISS, with the search for lower states, in our DFT code, 6 runs (154 atoms): 520 to 1,309 s each on 16 vCPUs (AMD EPYC, Intel Xeon).", "HSE06 saddle search and single point, in our DFT code, 3 runs (154 atoms): 706 to 1,762 s each on 16 vCPUs (AMD EPYC, Intel Xeon).", "r²SCAN relaxation and single point, in our DFT code, 3 runs (154 atoms): 314 to 656 s each on 8 vCPUs (Intel Xeon).", "HSE06 relaxation and single point, in our DFT code, 3 runs (154 atoms): 332 to 1,224 s each on 16 vCPUs (AMD EPYC, Intel Xeon).", "the whole cell's rough r²SCAN force constants, by finite differences, in our DFT code, 4 runs (154 atoms): 161 to 232 s each on one H100."]}